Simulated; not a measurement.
{"formula": "In3AlSb4", "space_group": "I-42m", "property": "Seebeck coefficient against doping and temperature", "of": {"carriers": "holes"}, "method": {"name": "Boltzmann equation at a constant relaxation time, on r²SCAN's bands with spin–orbit coupling and without rVV10", "program": "The DFT code and BoltzTraP2 26.3.1", "known_error": "In our tests on 18 doped crystals with gaps under 1 eV in r²SCAN, it missed 76 measured coefficients by 24 μV/K in the median, and nine in ten by under 100."}, "notes": ["BoltzTraP2 interpolated the bands from 136 k-points that symmetry leaves distinct, and misses further points near the edges by about 2 meV.", "Each mass is that of one parabolic band with as many holes and the same conductivity or Seebeck coefficient. Those are of the holes alone, and count the undoped crystal's own among them.", "The values without an axis are for grains of all orientations side by side.", "While one sign of carrier conducts, the coefficient depends on how the relaxation time changes with energy, and not on its length. The second set of values has scattering in proportion to the density of states, which in doped crystals missed measurements by more, nearly always falling short, and sometimes had the wrong sign.", "Doping only moves the Fermi level in the static crystal's bands, which is crude at 10²¹ per cm³. Phonon drag and polarons are left out, and whether the crystal can be so doped or so heated isn't calculated.", "The remaining notes are on the crystal's structure and ground state.", "Without spin–orbit coupling, a narrow gap in r²SCAN+rVV10 of a compound of Sb, Te, Hg or Tl can be too wide as well as too narrow.", "With spin–orbit coupling a gap in r²SCAN+rVV10 is usually too narrow, so it needn't be nearer the real one than the gap without."], "caution": "Some of these results are doubtful; see the notes after them.", "values": {"net_doping_per_cm3": [1e+18, 1e+19, 1e+20, 1e+21], "seebeck_coefficient_microvolt_per_K": {"300 K": [406, 220, 77, 25], "600 K": [445, 313, 142, 53], "900 K": [-34, 344, 193, 79]}, "seebeck_coefficient_with_scattering_by_density_of_states_microvolt_per_K": {"300 K": [309, 150, 41, -1], "600 K": [-257, 215, 86, 6], "900 K": [-239, -111, 115, 17]}, "seebeck_coefficient_by_axis_microvolt_per_K": {"a": {"300 K": [405, 220, 78, 25], "600 K": [443, 314, 143, 52], "900 K": [-46, 343, 193, 78]}, "c": {"300 K": [408, 219, 77, 26], "600 K": [449, 312, 142, 54], "900 K": [-6, 347, 194, 82]}}, "conductivity_over_relaxation_time_1e18_per_ohm_m_s": {"300 K": [0.079, 0.77, 7.1, 51], "600 K": [0.078, 0.72, 6.8, 50], "900 K": [0.25, 0.7, 6.4, 50]}, "conductivity_over_relaxation_time_by_axis_1e18_per_ohm_m_s": {"a": {"300 K": [0.079, 0.77, 7.1, 51], "600 K": [0.078, 0.72, 6.7, 50], "900 K": [0.26, 0.7, 6.4, 49]}, "c": {"300 K": [0.08, 0.79, 7.1, 51], "600 K": [0.078, 0.73, 6.8, 51], "900 K": [0.24, 0.7, 6.4, 51]}}, "undoped_seebeck_coefficient_microvolt_per_K": {"300 K": -515, "600 K": -254, "900 K": -195}, "undoped_seebeck_coefficient_with_scattering_by_density_of_states_microvolt_per_K": {"300 K": -628, "600 K": -300, "900 K": -202}, "undoped_seebeck_coefficient_by_axis_microvolt_per_K": {"a": {"300 K": -521, "600 K": -259, "900 K": -205}, "c": {"300 K": -502, "600 K": -243, "900 K": -174}}, "undoped_conductivity_over_relaxation_time_1e18_per_ohm_m_s": {"300 K": 0.00047, "600 K": 0.054, "900 K": 0.32}, "undoped_conductivity_over_relaxation_time_by_axis_1e18_per_ohm_m_s": {"a": {"300 K": 0.00048, "600 K": 0.056, "900 K": 0.33}, "c": {"300 K": 0.00044, "600 K": 0.051, "900 K": 0.3}}, "undoped_carriers_of_each_sign_per_cm3": {"300 K": 600000000000000.0, "600 K": 9.1e+16, "900 K": 8.2e+17}, "fermi_level_below_the_valence_band_top_eV": {"300 K": [-0.05, 0.02, 0.15, 0.49], "600 K": [-0.16, -0.04, 0.13, 0.48], "900 K": [-0.27, -0.12, 0.09, 0.47]}, "conductivity_mass_in_electron_masses": {"300 K": [0.36, 0.36, 0.4, 0.55], "600 K": [0.39, 0.39, 0.42, 0.56], "900 K": [0.42, 0.42, 0.44, 0.57]}, "seebeck_mass_in_electron_masses": {"300 K": [0.51, 0.53, 0.58, 0.84], "600 K": [0.56, 0.57, 0.61, 0.89], "900 K": [0.61, 0.62, 0.65, 0.92]}, "highest_power_factor_over_relaxation_time_1e10_W_per_m_K2_s": {"300 K": 4.6, "600 K": 14, "900 K": 31}, "doping_at_that_power_factor_per_cm3": {"300 K": 4e+19, "600 K": 2e+20, "900 K": 1e+21}, "seebeck_coefficient_at_that_power_factor_microvolt_per_K": {"300 K": 124, "600 K": 108, "900 K": 79}, "with_a_coefficient_of_at_least_100_microvolt_per_K": {"highest_power_factor_over_relaxation_time_1e10_W_per_m_K2_s": {"900 K": 29}, "doping_at_that_power_factor_per_cm3": {"900 K": 5e+20}, "seebeck_coefficient_at_that_power_factor_microvolt_per_K": {"900 K": 101}}, "gap_of_these_bands_eV": 0.38}, "structure": {"cell": {"a": 6.425, "c": 12.845}, "sites": [["In", "2a", 0, 0, 0], ["In", "4d", 0, 0.5, 0.25], ["Al", "2b", 0, 0, 0.5], ["Sb", "8i", 0.2395, 0.2395, 0.3792]], "relaxed_in": "r²SCAN+rVV10", "starting_structure": "a guess, made by putting other elements into another crystal's structure, and relaxing or resizing it with learned potentials"}, "ground_state": {"method": "r²SCAN+rVV10", "program": "dft", "energy_above_hull_meV_per_atom": 1, "magnetic_order": "none"}, "notes_on_the_results": {"notes": ["The undoped crystal's own electrons and holes change the coefficient by 10 μV/K or more up to 10¹⁸ per cm³ at 600 K and up to 10¹⁹ at 900 K, and the second set's often at heavier doping and lower temperature too. Those values, of which some even have their sign reversed, hang on the gap, and on giving electrons and holes the same relaxation time. r²SCAN usually makes a gap too narrow. HSE06 gives these bands a gap of 0.64 eV.", "The bands have a gap of 0.38 eV, against a gap of 0.60 eV without spin–orbit coupling.", "Within 0.3 eV of their top, the valence bands have maxima at Γ (one valley) and at Γ (one valley, 0.03 eV lower).", "The undoped values hang on the gap, and the coefficient above all on the assumption that electrons and holes have the same relaxation time. At 300 and 600 K they hold only for a perfect crystal, since a real one's defects can outnumber so few carriers.", "The highest power factor is sought among the dopings of 10¹⁷ to 10²¹ per cm³ that give the coefficient the carriers' own sign, and leave the Fermi level within 0.5 eV of the gap. At 900 K it is still rising at one of those limits. At 900 K its coefficient is under 100 μV/K in size, so the carriers' own conduction of heat would leave a poor thermoelectric."]}, "run_times": {"this_property": ["r²SCAN single point, 2 runs (8 atoms): 7 s (32 k-points) and 11 s (147 k-points) on 4 vCPUs (AMD EPYC).", "r²SCAN single point with band energies, 2 runs (8 atoms, 5×5×5 k-mesh): 11 s (bands at 3 k-points) and 20 s (bands at 61 k-points) on 4 vCPUs (AMD EPYC).", "r²SCAN+SOC single point with band energies, 4 runs (8 atoms, 75 k-points): from 15 s (bands at 20 k-points) to 37 s (bands at 83 k-points) on 16 vCPUs (AMD EPYC), summing to 92 s.", "BoltzTraP2, band interpolation and Boltzmann transport (8 atoms, 12 bands, 136 irreducible k-points): 9 s on 4 vCPUs (AMD EPYC).", "BoltzTraP2, band interpolation and search for valleys (8 atoms, 12 bands, 136 irreducible k-points): 9 s on 4 vCPUs (AMD EPYC).", "Together these used 29 vCPU-minutes."]}}